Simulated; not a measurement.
{"formula": "Sc2TaMn5B2", "space_group": "P4/mbm", "property": "Bader charges", "method": {"name": "r²SCAN, with Bader's analysis of the density", "program": "our DFT code", "known_error": "In our tests on over 100 crystals, our DFT code's and VASP's mean charges of an element differed by 0.01 e in the median, and by about 0.3 e at most, in perchlorates, where our DFT code's match a calculation with all the electrons."}, "notes": ["Sites are numbered by element in the order of the structure's list, and are given only where an element's atoms differ by 0.05 e or more.", "A Bader charge is not an oxidation state: in a salt it's usually smaller, and in an alloy it also counts how the atoms share the space.", "Our own script averages the atoms' charges, and gives any maximum of the density on a bond between two like atoms of a non-metal or metalloid to those atoms.", "Electrons between the atoms, as in an electride, count as an atom's unless the density has a maximum there.", "The values leave out spin–orbit coupling.", "The remaining notes are on the crystal's structure and ground state.", "The magnetic orders were compared without spin–orbit coupling, which is strong on Ta, and can change which is lowest.", "r²SCAN can give a metal moments that are too large, or that the real one lacks, and can choose the wrong order."], "structure": {"cell": {"a": 9.164, "c": 3.106}, "sites": [["Sc", "4g", 0.1759, 0.6759, 0], ["Ta", "2a", 0, 0, 0], ["Mn", "2c", 0, 0.5, 0.5], ["Mn", "8j", 0.0688, 0.2241, 0.5], ["B", "4g", 0.3823, 0.8823, 0]], "relaxed_in": "r²SCAN", "starting_structure": "a guess, made by putting other elements into a known structure and scaling its cell"}, "values": {"mean_charges_e": {"Sc": 1.49, "Ta": 0.17, "Mn": -0.17, "B": -1.15}, "charges_of_unlike_sites_e": {"Mn1": 0.08, "Mn2": -0.23}, "mean_basin_volumes_Å3": {"Sc": 10.4, "Ta": 18.1, "Mn": 13.9, "B": 11.1}}, "ground_state": {"method": "r²SCAN", "program": "our DFT code", "energy_above_hull_meV_per_atom": 132, "magnetic_order": "ferrimagnetic"}, "run_times": {"this_property": ["Our DFT code, r²SCAN single point with Bader charges (20 atoms, 320 k-points, spin-polarised): 80 s on 16 vCPUs (Intel Xeon)."]}}